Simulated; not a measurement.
{"reaction": "RuO(NH2)F3 + NH3 → RuO(NH2)2F2 + HF", "what": "Protolysis in the gas: the NH2 of NH3 takes the place of F on Ru, and that leaves with its H.", "about": "One reaction of two uncharged molecules in the gas. The first is a precursor for atomic layer or chemical vapour deposition, a fragment of one or the product of its earlier exchanges, and the other a co-reactant, etchant, by-product or radical that it may meet. Such reactions run where doses overlap, and are only analogues of those on a surface. The reaction was listed by rule, so the same pair may react faster in another way, and its molecules may never have been made. Each is taken as a monomer, though some, such as BH3 and many of Al's, dimerise. Formulas show which atoms are joined, and no multiple bonds.", "method": {"program": "PySCF 2.15.1, in Gaussian basis sets with density fitting. Elements beyond Kr have scalar-relativistic core potentials, and lighter ones no relativity.", "search": "The learned potential OrbMol-v2 searched each molecule's shapes, conformers and spins. It sought the path from random guesses with the bonds half made, and by drawing the free molecules together, and followed each saddle down on both sides. Isomers of one complex are taken to interconvert freely.", "structures": "The lowest few forms of each molecule and the lowest path's saddles were relaxed in ωB97X-D3(BJ), in def2-TZVP with def2-SVP on C and H. So were that path's intermediates, and the reactants' complex and the deepest one where the potential binds them by over 34 kJ/mol, in one whole spin. That functional also gave the harmonic vibrations (by finite differences), the dipoles, the Mayer bond orders and the Hirshfeld charges, whose free atoms are spherical, spin-restricted Hartree–Fock ones.", "energies": "Single points on those structures in def2-TZVPD, with no counterpoise correction. ωB97M-V is the main method, and each molecule has the spin that is lowest in it. Open shells are unrestricted, and so is a singlet saddle, pair's complex or molecule with a partly filled d shell, where ωB97X-D3(BJ) finds that lower. Those states were tested for stability only in that functional, from which the others start. The d⁰ molecules of Cr, Ru and Os were tested too, unless a doubt says otherwise, but are taken as open shells only where all four functionals prefer that by 8 kJ/mol or more, since exact exchange favours it. Other singlet molecules are restricted and untested. r²SCAN has no exact exchange, and usually puts barriers too low. Spin–orbit coupling is left out, but for the levels of free O, OH and halogen atoms, which are from separate first-order PBE0 runs in our DFT code.", "CCSD(T)": "On restricted Hartree–Fock orbitals with a frozen core, in def2-TZVPP, plus MP2's change on going to def2-QZVPP. It isn't extrapolated to a complete basis. Transition metals' outer s and p shells, and the d shells of Ga to Br and In to I, are correlated in these valence bases with no counterpoise correction, which overbinds their saddles and complexes (by up to 26 kJ/mol, or 39%, in a few tests in MP2).", "thermal_terms": "Ideal gases at 1 bar, of rigid rotors with unscaled harmonic vibrations, each in one conformer. The entropy of modes under about 100 cm⁻¹ is damped by Grimme's formula. All the methods share these terms.", "rates": "Transition-state theory from the free reactants over each saddle, with Eckart's tunnelling. That is in series with their meeting, as hard spheres 5 Å across, and with the products' parting, by detailed balance with such a meeting (or for a single product, with its falling apart at kT/h). They're forward rates, in the limit of high pressure, with any complex in a steady state. An error of 10 kJ/mol changes one eightfold at 300 °C. The shared entropies' error can be tenfold too, and isn't in the spread."}, "known_errors": ["Against measurements on small molecules, ωB97M-V missed three of our five marks. Its reaction enthalpies are off by 7 kJ/mol on average (8%) in 27 cases with no transition metal, which passed, and by 20 (24%) in 14 with one, which missed. Its 16 rates of abstraction are off threefold on average, which passed. Its 12 other rates are off twentyfold, and their changes between like cases by 106%, which missed. The worst are its only two of transition metals: Ti(NMe2)4 with NH3 is ten million times too slow, for no known reason, and Fe(CO)4 with H2, which changes spin, 20,000 times too fast. Its 20 activation energies are off by 7 kJ/mol (42%), which missed. In that order CCSD(T), which lacks that Ti case, is off by 6%, 16%, elevenfold, eightfold and 21%. Four more cases have no calculated rate. Nearly all the rates are of silanes and germanes, and none is of Mo, W, Ru, Rh or Ir, nor of an exchange between centres, a silylation, an addition to an oxo or a transfer of O.", "In 47 random cases with a rate, most of them small, a separate search from other random starts gave one over ten times higher in 1 (2%), by 300,000 times, and over ten times lower in 2.", "DFT refines only the potential's lowest saddle for a stage, unless that fails. "], "molecules": {"RuO(NH2)F3": {"spin": "singlet", "reacting_bonds": ["Ru–F 1.87 Å, order 0.80"], "charges_e": ["Ru +0.93"], "dipole_D": 3.65, "symmetry_number": 1}, "NH3": {"spin": "singlet", "reacting_bonds": ["H–N 1.01 Å, order 1.00"], "dipole_D": 1.7, "symmetry_number": 3}, "RuO(NH2)2F2": {"spin": "singlet", "reacting_bonds": ["Ru–N 1.85 Å, order 1.13"], "charges_e": ["Ru +0.87"], "dipole_D": 2.12, "symmetry_number": 2}, "HF": {"spin": "singlet", "reacting_bonds": ["H–F 0.93 Å, order 0.97"], "dipole_D": 1.9, "symmetry_number": 1}}, "reaction_enthalpy_at_298_K_kJ_mol": {"ωB97M-V": -37.5, "PW6B95-D3(BJ)": -37.9, "PBE0-D3(BJ)": -40.0, "r²SCAN-D4": -26.2, "CCSD(T)": -46.7, "range": "20.5 kJ/mol, 54% of their mean size", "signs": "agree"}, "of_which_zero_point_kJ_mol": -2.0, "reaction_entropy_at_298_K_J_mol_K": -19.3, "ωB97M-V_reaction_free_energy_at_1_bar_kJ_mol": {"100 °C": -30.5, "200 °C": -29.0, "300 °C": -27.7, "400 °C": -26.6}, "paths": [{"whole_spin": "singlet", "tries": 264, "path": "The lowest found. A lower one may exist.", "stages": [{"saddle_between": "the reactants' complex and the products' complex, by descents in DFT", "imaginary_mode_cm-1": "592i", "enthalpy_over_the_free_reactants_at_298_K_kJ_mol": {"ωB97M-V": -23.6, "PW6B95-D3(BJ)": -20.9, "PBE0-D3(BJ)": -27.3, "r²SCAN-D4": -32.6, "CCSD(T)": -33.0, "range": "12.1 kJ/mol, 44% of their mean size", "signs": "agree"}, "of_which_zero_point_kJ_mol": 0.7, "entropy_at_298_K_J_mol_K": -166.7, "parting": ["Ru–F 2.32 Å, order 0.36", "H–N 1.27 Å, order 0.47"], "forming": ["Ru–N 2.01 Å, order 0.78", "H–F 1.15 Å, order 0.49"], "charge_on_the_first_reactants_atoms_e": -0.14, "structure_Å": "Ru 0.00 0.00 0.00; F -0.97 -1.40 -0.80; F 0.41 0.36 -2.26; F 1.03 1.58 0.03; N -1.44 1.09 -0.45; H -2.09 0.67 -1.10; H -1.18 2.03 -0.70; O -0.07 -0.38 1.56; N 1.64 -0.89 -0.76; H 1.59 -1.90 -0.76; H 1.23 -0.32 -1.83; H 2.51 -0.53 -0.37"}], "lowest_complexes_found": [{"what": "the reactants' complex", "enthalpy_over_the_free_reactants_at_298_K_kJ_mol": {"ωB97M-V": -70.0, "PW6B95-D3(BJ)": -70.1, "PBE0-D3(BJ)": -70.9, "r²SCAN-D4": -81.2, "range": "11.2 kJ/mol, 15% of their mean size", "signs": "agree"}, "entropy_at_298_K_J_mol_K": -147.7, "parting": ["Ru–F 1.90 Å, order 0.73", "H–N 1.02 Å, order 0.97"], "forming": ["Ru–N 2.21 Å, order 0.46", "H–F 2.47 Å, order 0.00"], "charge_on_the_first_reactants_atoms_e": -0.26}]}], "rates": {"°C": [100, 200, 300, 400], "log10_rate_constant_cm3_per_molecule_and_s": {"ωB97M-V": [-11.8, -12.3, -12.6, -12.7], "PW6B95-D3(BJ)": [-12.2, -12.6, -12.8, -12.9], "PBE0-D3(BJ)": [-11.3, -11.9, -12.2, -12.4], "r²SCAN-D4": [-10.6, -11.3, -11.7, -12.0], "CCSD(T)": [-10.5, -11.2, -11.7, -12.0], "range": [1.7, 1.4, 1.1, 0.9]}, "ωB97M-V_log10_chance_per_collision": [-2.5, -3.1, -3.4, -3.6], "ωB97M-V_limited_at_300_°C_by": "a saddle", "ωB97M-V_tunnelling_factor_at_the_highest_saddle": [1.0, 1.0, 1.0, 1.0]}, "doubts": ["Some of these results are doubtful; see the notes after them."], "notes_on_the_results": {"doubts": ["Its highest saddle lies below the free reactants in electronic energy, where transition-state theory overstates the rate. No barrier was sought on the way into the complex before it."]}, "run_times": ["search over shapes, conformers and spins, with the learned potential OrbMol-v2, 4 runs (2 to 10 atoms): 12 to 63 s each on 4 vCPUs (AMD EPYC).", "ωB97X-D3(BJ) relaxations and vibrations, and single points in four functionals, in PySCF (8 atoms): 5,531 s on 16 vCPUs (AMD EPYC).", "ωB97X-D3(BJ) relaxations and vibrations, and single points in four functionals, in PySCF, 2 runs (2 to 4 atoms): 10 to 16 s each on 4 vCPUs (AMD EPYC).", "ωB97X-D3(BJ) relaxations and vibrations, and single points in four functionals, in PySCF (10 atoms): 1,216 s on 8 vCPUs (AMD EPYC).", "search for a reaction's path, with the learned potential OrbMol-v2, 2 runs (12 atoms): 289 to 479 s each on 16 vCPUs (AMD EPYC).", "ωB97X-D3(BJ) saddle search and vibrations, and single points in four functionals, in PySCF (12 atoms): 1,677 s on 8 vCPUs (Intel Xeon).", "ωB97X-D3(BJ) relaxation of a complex, its vibrations, and single points in four functionals, in PySCF (12 atoms): 995 s on 8 vCPUs (AMD EPYC).", "CCSD(T) in a triple-zeta basis, and MP2 in that and a quadruple-zeta one, in PySCF, 3 runs (8 to 12 atoms): 948 to 3,756 s each on 16 vCPUs (AMD EPYC).", "CCSD(T) in a triple-zeta basis, and MP2 in that and a quadruple-zeta one, in PySCF, 2 runs (2 to 4 atoms): 4 to 8 s each on 4 vCPUs (AMD EPYC)."]}